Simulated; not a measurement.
{"film": "amorphous Ga–Zn oxide (Ga:Zn = 1:2)", "defect": "one added F", "series": "Added F atoms in amorphous Ga–Zn oxide (Ga:Zn = 1:2), from site to site", "method": "Plane-wave PAW DFT in our DFT code, at the one k-point (¼, ¼, ¼) and at the film's own fixed lattice. r²SCAN found the structures, with the middle of a smooth cutoff at 330 eV in the searches and then at 540 eV. HSE06, DD-PBE0 and HISS are single points at those structures, at 510 eV. DD-PBE0 has 1/ε∞ = 0.302 of exact exchange, by the film's calculated ε∞, and HISS is a double range-separated hybrid. An even number of electrons was relaxed without spin, and then tested for a lower magnetic state in r²SCAN, but not in the hybrids. \"HSE06, relaxed\" is no single point, but has each structure converged again in HSE06. At each charge DFT relaxed starting structures about the site. Where a first round of those gave a form of the wanted sort, with an even number of electrons, a learned potential proposed more. The lowest form of that sort was taken, which needn't be the lowest in the cell. Where hops were searched, it then settled, step by step, into any lower minimum that it reaches with its charge kept, either over less than 0.2 eV or, if that minimum is no hop away, by a way no higher than its lowest hop. The film wasn't annealed about it. Only the ion F⁻ was searched, between the film's atoms or in the place of an O that it pushes out. The first starts lay within about 3.5 Å of the chosen O, and were followed wherever they relaxed to. A hop moves the defect by over 1.5 Å, or changes which anions are bonded to each other. It keeps its charge all the way, and in r²SCAN has a barrier back of at least 0.15 eV. Ways on which the charge leaves for a band weren't aimed at, and don't count. A move of under 2.5 Å counts only if the ion both loses a metal and gains one. Changing places with an O was hardly searched. A hop may only cross the void that it's in, and leaving that can take several times as much, so the lowest doesn't show how mobile it is. A hop's barrier is r²SCAN's highest saddle over the start, with no zero-point energy or correction for images. Where it has several, those within 0.1 eV of that one were tested too, and some lower ones, as where its prefactor is large. Its rate adds the waiting time over any of them that lengthens the wait by a quarter or more in some method. An untested one may still be the slowest. A rate is along that one way, and counts no time in any minimum but the start. A hop's end may fall further. A single hop may be undone, so these aren't the activation energies of diffusion. Climbing-image nudged elastic bands (NEBs) ran towards the likeliest neighbouring minima. A saddle was sought at each hump, and any that converged was relaxed down both sides, until saddles, or NEBs with no hump, joined the two ends, or a few rounds had run. The lowest hops found are given, with each sort of end in turn. Rates are from harmonic transition-state theory with quantum modes and no thermal expansion, times Skodje and Truhlar's tunnelling factor for a parabolic barrier. A prefactor is one saddle's rate divided by exp(−barrier/kT), so it includes the zero-point energy, which the barrier leaves out. Every method's rate has r²SCAN's prefactor, in which any other mode within 15 cm⁻¹ of zero counts as 15. The modes are the whole cell's, at the lower cutoff. Structures and charges are r²SCAN's. A way that was still unjoined after a few rounds of NEBs was dropped, unless those put it under every joined hop, in which case more were run. In, Ga and Zn count as bonded to O, F or N within 2.65, 2.35 and 2.5 Å, and to Cl within 0.35 more. Two anions are bonded within 2.1 Å, or 2.3 with Cl. A metal's count of O leaves out an added O₂. Its bond to O is broken or made if it passes that length by 0.15 Å on both sides.", "film's_making": "The film is modelled by 7 cubic, periodic and stoichiometric cells of 156 atoms, with no surface and no hydrogen of their own. A learned potential cooled each from a melt, at 30 K/ps from 1,900 to 700 K, at no pressure. Most compositions were cooled more slowly, but those like this one then tend to crystallise. 1 more of this film's cells was dropped for beginning to crystallise. r²SCAN relaxed the cells to zero pressure, though a cube keeps a shear stress of about 1 GPa, and aged them: it put a vacancy (neutral, and +2) or a proton at each O, or a hydride beside each metal atom, relaxed, undid that and relaxed again, and kept any form that was over 0.04 eV lower with no O–O or metal–metal bond. A wider search can still find lower ones. A sputtered or ALD film isn't made so, and its structure may differ.", "known_errors": "At 14 sites of seven such defects in two compositions, r²SCAN's search was repeated with about twice the starts and paths. Two, of F and Cl in an O's place, found lower starts and hadn't ended. Of the others' 14 lowest barriers, eight stayed within 0.05 eV, and six fell, by 3 to 23%, so a lower hop is often missed. Converged again in cells four times as large, in r²SCAN at the lower cutoff, 13 barriers moved by 0.06 eV (root mean square; 4% of their mean), and one of them by about 20%. Another, which moves 26 atoms, didn't converge there. At the same structures, 94 r²SCAN barriers, none of them O₂'s, differed in VASP by 0.05 eV (root mean square; 4% of their mean), and the oxide ion's by 9%. Against the RPA at the same structures, 131 barriers of F, Cl, N₂ and the oxide ion differed by 8% in r²SCAN, 4% in HSE06, 5% in DD-PBE0 and 14% in HISS (root mean squares, over their mean of 1.3 eV). These defects' prefactors weren't tested, and nor was the harmonic approximation.", "lab_check": "We know of no measured barrier or rate that is surely this defect's, so these values are unchecked.", "cell": {"atoms": "Ga24 Zn48 O84", "side_Å": 12.56, "film's_density_g/cm³": 5.14}, "site": "cell 1, site 154, an O that was chosen at random, apart from its cell's others", "charges": [{"charge": "−1", "start": {"it_is": "a fluoride ion", "its_anions": [{"atom": "F", "its_metals_(and_how_many_O_each_has)": "Zn at 2.04 Å (4 O), Zn at 2.07 Å (4 O), Zn at 2.24 Å (4 O)", "Bader_charge_e": -0.79}]}, "search": "42 relaxations at neighbouring places, 36 NEBs and 41 saddles, some of which may be the same", "hops": [{"hop": "F moves to another place", "found_by": "the search from cell 1, site 123, which reached this same start", "its_move_Å": 3.5, "its_metals": {"kept": "Zn", "lost": "Zn2", "gained": "Zn"}, "saddles_on_the_way": 1, "film's_change": {"furthest_move": "F by 3.50 Å", "move_over_0.5_Å": "1 F, 3 Zn and 1 O", "bonds_broken": "2 Zn–O", "bonds_made": "2 Zn–O"}, "saddle": {"its_unstable_mode_moves_most": "F", "its_anions": [{"atom": "F", "its_metals_(and_how_many_O_each_has)": "Zn at 1.96 Å (4 O), Zn at 2.17 Å (4 O)", "Bader_charge_e": -0.79}], "atoms_within_3.5_Å_of_the_moving_F_xyz": "F 0.00 0.00 0.00; Zn 0.06 -1.92 -0.38; Zn -0.16 -0.43 2.12; O -1.34 -1.74 1.27; Zn -2.29 -0.34 -1.49; O 1.21 0.80 2.53; O -1.24 -1.82 -1.93; O 1.36 2.62 0.19; O 1.47 -2.11 -1.78; Zn 2.78 1.52 0.35; O 3.17 -0.32 0.30; Zn 0.63 2.56 1.90; Zn -2.88 -0.60 1.68; O -1.84 0.47 2.86; O -3.44 0.29 -0.06", "imaginary_wavenumber_cm⁻¹": 70}, "end": {"it_is": "a fluoride ion", "its_anions": [{"atom": "F", "its_metals_(and_how_many_O_each_has)": "Zn at 1.98 Å (3 O), Zn at 2.02 Å (3 O)", "Bader_charge_e": -0.78}]}, "end_over_the_start_eV": {"r²SCAN": 0.27, "HSE06": 0.18, "DD-PBE0": 0.19, "HISS": 0.14, "HSE06, relaxed": 0.18}, "barrier_eV": {"r²SCAN": 0.53, "HSE06": 0.49, "DD-PBE0": 0.51, "HISS": 0.52, "HSE06, relaxed": 0.48}, "barrier's_range_across_methods": {"eV": 0.05, "percent_of_their_mean": 9}, "zero-point_change_eV": -0.02, "rates": {"100 °C": {"prefactor_THz": 22.0, "log10_of_the_rate_per_second": {"r²SCAN": 6.2, "HSE06": 6.8, "DD-PBE0": 6.4, "HISS": 6.4, "HSE06, relaxed": 6.8}, "range_in_decades": 0.6}, "250 °C": {"prefactor_THz": 21.0, "log10_of_the_rate_per_second": {"r²SCAN": 8.2, "HSE06": 8.7, "DD-PBE0": 8.4, "HISS": 8.4, "HSE06, relaxed": 8.7}, "range_in_decades": 0.4}, "400 °C": {"prefactor_THz": 21.0, "log10_of_the_rate_per_second": {"r²SCAN": 9.4, "HSE06": 9.7, "DD-PBE0": 9.5, "HISS": 9.5, "HSE06, relaxed": 9.7}, "range_in_decades": 0.3}}}, {"hop": "F moves to another place", "its_move_Å": 3.61, "its_metals": {"kept": "Zn", "lost": "Zn2", "gained": "Zn"}, "saddles_on_the_way": 3, "at_the_highest": "a rearrangement on the way", "film's_change": {"furthest_move": "F by 3.61 Å", "move_over_0.5_Å": "1 F, 4 O and 4 Zn", "bonds_broken": "6 Zn–O", "bonds_made": "5 Zn–O"}, "saddle": {"its_unstable_mode_moves_most": "Zn", "its_anions": [{"atom": "F", "its_metals_(and_how_many_O_each_has)": "Zn at 1.90 Å (3 O)", "Bader_charge_e": -0.79}], "atoms_within_3.5_Å_of_the_moving_F_xyz": "F 0.00 0.00 0.00; Zn 0.64 -1.76 -0.33; O -0.27 -2.15 1.45; Zn -1.88 -0.94 1.63; Zn -2.13 -1.03 -1.49; O -2.85 -0.14 0.16; O -0.64 -2.18 -1.82; Zn 0.63 -1.02 2.76; O 2.05 2.16 0.48; Zn 1.34 1.94 2.20; O -1.08 -0.03 3.11; O -1.98 2.65 -0.64; O 2.04 0.23 2.82", "imaginary_wavenumber_cm⁻¹": 72}, "end": {"it_is": "a fluoride ion", "its_anions": [{"atom": "F", "its_metals_(and_how_many_O_each_has)": "Zn at 1.99 Å (3 O), Zn at 2.00 Å (3 O)", "Bader_charge_e": -0.78}]}, "end_over_the_start_eV": {"r²SCAN": 0.33, "HSE06": 0.25, "DD-PBE0": 0.26, "HISS": 0.25, "HSE06, relaxed": 0.23}, "barrier_eV": {"r²SCAN": 0.63, "HSE06": 0.57, "DD-PBE0": 0.59, "HISS": 0.61, "HSE06, relaxed": 0.57}, "barrier's_range_across_methods": {"eV": 0.07, "percent_of_their_mean": 12}, "zero-point_change_eV": -0.02, "other_saddles_that_slow_it": [{"over_r²SCAN's_highest_eV": {"r²SCAN": -0.03, "HSE06": 0.02, "DD-PBE0": -0.01, "HISS": 0.02}, "imaginary_wavenumber_cm⁻¹": 63, "zero-point_change_eV": -0.02, "prefactor_THz": {"100 °C": 2.3, "250 °C": 2.1, "400 °C": 2.1}}], "rates": {"100 °C": {"prefactor_THz": 24.0, "log10_of_the_rate_per_second": {"r²SCAN": 4.1, "HSE06": 4.5, "DD-PBE0": 4.4, "HISS": 3.8, "HSE06, relaxed": 4.5}, "range_in_decades": 0.6}, "250 °C": {"prefactor_THz": 22.0, "log10_of_the_rate_per_second": {"r²SCAN": 6.4, "HSE06": 6.7, "DD-PBE0": 6.7, "HISS": 6.2, "HSE06, relaxed": 6.7}, "range_in_decades": 0.5}, "400 °C": {"prefactor_THz": 22.0, "log10_of_the_rate_per_second": {"r²SCAN": 7.7, "HSE06": 7.9, "DD-PBE0": 7.9, "HISS": 7.6, "HSE06, relaxed": 7.9}, "range_in_decades": 0.4}}, "notes": ["Its rates count the other saddle given too, while the barrier and the prefactor beside them are those of r²SCAN's highest alone. A height over it is from single points at both saddles, as the search left them, with spin tested only at a narrow gap. Relaxed HSE06 takes HSE06's."]}, {"hop": "F moves to another place", "its_move_Å": 3.7, "its_metals": {"kept": "Zn", "lost": "Zn2", "gained": "Zn2"}, "saddles_on_the_way": 2, "film's_change": {"furthest_move": "F by 3.70 Å", "move_over_0.5_Å": "1 F, 4 O and 2 Zn", "bonds_broken": "4 Zn–O", "bonds_made": "1 Ga–O and 5 Zn–O"}, "saddle": {"its_unstable_mode_moves_most": "F", "its_anions": [{"atom": "F", "its_metals_(and_how_many_O_each_has)": "Zn at 1.94 Å (3 O), Ga at 2.12 Å (4 O), Ga at 2.12 Å (4 O)", "Bader_charge_e": -0.82}], "atoms_within_3.5_Å_of_the_moving_F_xyz": "F 0.00 0.00 0.00; Zn 1.57 -0.41 -1.06; Ga -1.64 -0.29 -1.30; Ga -1.19 0.23 1.74; O -2.34 -0.39 0.41; O -0.07 -0.69 -2.33; O -0.32 1.89 1.58; O 2.46 -0.01 0.64; Zn -0.57 2.48 -0.34; Zn 1.45 0.85 2.00; O 0.12 -0.82 2.55; O -1.43 1.52 -1.84; Zn 0.62 -2.65 2.09", "imaginary_wavenumber_cm⁻¹": 93}, "end": {"it_is": "a fluoride ion", "its_anions": [{"atom": "F", "its_metals_(and_how_many_O_each_has)": "Zn at 2.06 Å (3 O), Zn at 2.15 Å (4 O), Zn at 2.26 Å (4 O)", "Bader_charge_e": -0.81}]}, "end_over_the_start_eV": {"r²SCAN": 0.25, "HSE06": 0.28, "DD-PBE0": 0.31, "HISS": 0.39, "HSE06, relaxed": 0.28}, "barrier_eV": {"r²SCAN": 1.01, "HSE06": 1.05, "DD-PBE0": 1.07, "HISS": 1.2, "HSE06, relaxed": 1.06}, "barrier's_range_across_methods": {"eV": 0.19, "percent_of_their_mean": 17}, "zero-point_change_eV": -0.02, "rates": {"100 °C": {"prefactor_THz": 0.78, "log10_of_the_rate_per_second": {"r²SCAN": -1.8, "HSE06": -2.3, "DD-PBE0": -2.6, "HISS": -4.3, "HSE06, relaxed": -2.4}, "range_in_decades": 2.6}, "250 °C": {"prefactor_THz": 0.64, "log10_of_the_rate_per_second": {"r²SCAN": 2.1, "HSE06": 1.7, "DD-PBE0": 1.5, "HISS": 0.2, "HSE06, relaxed": 1.6}, "range_in_decades": 1.8}, "400 °C": {"prefactor_THz": 0.58, "log10_of_the_rate_per_second": {"r²SCAN": 4.2, "HSE06": 3.9, "DD-PBE0": 3.7, "HISS": 2.8, "HSE06, relaxed": 3.8}, "range_in_decades": 1.4}}}], "barriers_of_the_other_hops_that_were_found,_in_r²SCAN_at_the_lower_cutoff_eV": [1.16, 1.22, 1.8, 1.81]}], "note_on_the_runs": "A run of rough relaxations has up to four, with the time of all and the steps of the longest.", "run_times": ["rough r²SCAN relaxations of a search, in our DFT code, 18 runs (157 atoms): 115 to 887 s each on 4 vCPUs (AMD EPYC, AMD EPYC 9755, Intel Xeon).", "rough r²SCAN bands, with their saddles and descents, in our DFT code, 60 runs (157 atoms): 192 to 4,764 s each on 4 vCPUs (AMD EPYC, AMD EPYC 9755, Intel Xeon).", "r²SCAN saddle search and single point, in our DFT code, 4 runs (157 atoms): 260 to 388 s each on 8 vCPUs (Intel Xeon).", "single points in HSE06, DD-PBE0, HISS, with the search for lower states, in our DFT code, 8 runs (157 atoms): 35 to 47 s each on one H100.", "HSE06 saddle search and single point, in our DFT code, 4 runs (157 atoms): 22 to 30 s each on one H100.", "r²SCAN relaxation and single point, in our DFT code, 4 runs (157 atoms): 181 to 493 s each on 8 vCPUs (AMD EPYC, Intel Xeon, Intel Xeon 6975P-C).", "HSE06 relaxation and single point, in our DFT code, 4 runs (157 atoms): 20 to 25 s each on one H100.", "the whole cell's rough r²SCAN force constants, by finite differences, in our DFT code, 7 runs (157 atoms): 165 to 193 s each on one H100.", "single points in r²SCAN, HSE06, DD-PBE0, HISS, with the search for lower states, in our DFT code, 2 runs (157 atoms): 43 to 44 s each on one H100."]}